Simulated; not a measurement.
{"property": "local vibrational modes of a defect", "host": "wurtzite GaN", "formula": "GaN", "defect": "Ge on a site of Ga paired with an interstitial N", "symbol": "Ge_Ga–N_i", "charge": "0", "space_group_of_the_host": "P6_3mc", "series": ["Local modes of an interstitial N paired with another defect, in wurtzite GaN", "Local modes of Ge_Ga–N_i in wurtzite GaN, by charge", "Local modes of Ge_Ga–N_i(0) across hosts"], "method": "Every value is calculated by DFT, and not measured, in the plane-wave PAW program VASP 6.6.1, and is in the meta-GGA r²SCAN unless it's under another method's name. The cell has 72 sites, on the lattice of r²SCAN in our DFT code, with one mean-value k-point, a cutoff of 500 eV and the PAW files Ga_d_GW, Ge_d and N_GW_new. Each run began with a rough one in PBEsol. The form and spin that it starts from were the lowest at this charge in HSE06, in a search of many sites, shapes and spins in our DFT code, on an earlier build, in which this charge is stable for some Fermi levels. That leaves out states whose carrier spreads into the host's bands. Such a search misses a lower form in about 4% of cases. r²SCAN relaxed that start, and moved the light atom (N#1) by ±0.02 Å along three axes. The other force constants began as the perfect supercell's in r²SCAN, with guessed springs for new bonds. Those that a local mode needs were then calculated, by further moves along it, until at least 95% of it lay along calculated moves. That analysis is by our own code. To compare methods, the screened hybrid HSE06 and the GGAs PBEsol and RPBE were each set to relax the defect in that cell, and to move it there along the highest of those modes, up to three (only the highest of a degenerate set), allowing for a small change in their shape. All keep that one lattice. Each method's own would change its values. There is no dispersion term, spin–orbit coupling, temperature or zero-point expansion of the lattice.", "lab_check": "For modes of heavier atoms, r²SCAN passed a check against 45 measured lines in semiconductors, with none in an oxide. It found no mode for one. Its harmonic values of the rest were 2.0% off on average and 9% at worst, and its changes between defects in one host were 8% off, with the right sign in 269 of the 270 that were over 3%. HSE06 was about 2% off, and PBEsol and RPBE 3 to 4% too low. Over both H and heavier atoms, 45 isotope shifts were 4.6% off. Most of the measured lines were read in abstracts, reviews and tables, and no mode in a gap of the host's bands was among them.", "known_error": "In 95 defects in oxides, nitrides and other crystals with wide gaps, a cell of about twice this size changed local modes by 0.5% on average and 2.6% at most, but for one that relaxed otherwise. A 2×2×2 k-mesh changed those of about 120 defects by 0.2% on average and 3% at most. Harder PAW files at 950 eV changed 115 defects' modes by 0.5% on average and 7% at most. Moving every atom changed three defects' by at most 0.2%. A mode near a band's edge can count as local in one cell and not in another, and one can be missed if it's weakly localised, above all in a gap, or if it lies mostly on a displaced neighbour. Under 1,000 cm⁻¹ HSE06's values, which come from its forces, are now and then rough. ", "definitions": "A local mode here lies outside the perfect crystal's phonon bands (over 1% above their top, or in a gap and 2.5% clear of them), and has at least 30% of its kinetic energy on the light atoms and their neighbours. The defect's other atoms may have modes of their own, which are given apart, and only where they were calculated and lie over 2% above the bands. The point group is that of the atoms within about 3 Å of the defect, to 0.05 Å. Modes that it makes degenerate are given as one, at their mean, since the cell's shape and its k-points can split them, and can lower the point group too. Wavenumbers are harmonic unless they're called anharmonic, and are for each element's commonest isotope. Whether a mode shows in infrared absorption or Raman scattering isn't calculated. A light atom's force constants and own wavenumbers are with every other atom held, along its three principal axes, and aren't lines of a spectrum. Its quartiles are those of the wavenumbers among which its kinetic energy along that axis is shared once all atoms move. Inside the host's bands these are rough, since they rest mostly on the perfect crystal's force constants, and are no sharp lines. A small v is a vacancy.", "structure_in_r²SCAN": {"shape": "One Ge lies on a 4-fold site of Ga, with 4 N at 1.76 to 1.89 Å. One N lies 0.74 Å from a 4-fold site of N, with 1 N at 1.43 Å and 2 Ga at 1.85 Å. Those two atoms are 2.78 Å apart. Of the host's other atoms, these have drawn apart: Ga–N from 1.95 to 2.66 Å and Ga–N from 1.95 to 2.66 Å.", "point_group": "Cs", "atoms_Å": {"N#1": "0.000 0.000 0.000", "N#2": "0.861 -0.501 -1.030", "Ga#3": "-1.427 -1.161 0.158", "Ga#4": "0.304 1.816 0.157", "Ge#5": "0.468 -0.271 -2.732", "Ga#6": "2.197 -1.268 -0.007"}, "largest_force_left_eV/Å": 0.004}, "electrons_in_r²SCAN": {"net_spin_μB": 0, "least_gap_within_one_spin_at_the_k_point_eV": 2.2, "energies_of_other_net_spins_above_it_unrelaxed_eV": {"2 μB": 2.47}}, "top_of_the_host's_phonon_bands_in_r²SCAN": "742 cm⁻¹, from the force constants of a perfect cell of 156 sites. Those lack the long-range field of the longest longitudinal optical waves, which may lie higher, or in a gap. Without that field a gap among the optical bands can also close, and a mode in it then isn't listed.", "local_modes": [{"r²SCAN_wavenumber_cm⁻¹": 1107, "degeneracy": 1, "lies": "49% above the host's phonon bands", "motion": "It mainly stretches N#2–N#1.", "shares_of_its_kinetic_energy": {"N#2": 0.56, "N#1": 0.42}, "moves_for_a_longest_of_1": {"N#1": "-0.57 0.33 0.57", "N#2": "0.44 -0.26 -0.86", "Ge#5": "0.02 -0.01 0.05"}, "changes_of_bonds_with_those_moves": {"N#1–N#2": 1.84, "N#1–Ga#3": -0.29, "N#1–Ga#4": -0.29}, "direction_of_N#1's_move": "49° from the c axis", "isotopes_in_r²SCAN": [{"change": "¹⁵N in place of ¹⁴N at N#1", "wavenumber_cm⁻¹": 1092, "shift_cm⁻¹": -15.5}, {"change": "¹⁵N in place of ¹⁴N at N#2", "wavenumber_cm⁻¹": 1087, "shift_cm⁻¹": -20.7}], "by_method_cm⁻¹": {"r²SCAN": 1107, "HSE06": 1165, "PBEsol": 1114, "RPBE": 1101}, "methods'_range_as_%_of_their_mean": 5.7}, {"r²SCAN_wavenumber_cm⁻¹": 933, "degeneracy": 1, "lies": "26% above the host's phonon bands", "motion": "It's mostly a motion of other atoms, with under a tenth of its kinetic energy on N#1.", "shares_of_its_kinetic_energy": {"N#2": 0.86, "N#1": 0.04, "Ge#5": 0.04, "Ga#6": 0.03}, "moves_for_a_longest_of_1": {"N#1": "-0.15 0.09 0.12", "N#2": "0.66 -0.38 0.64", "Ge#5": "-0.03 0.01 -0.09", "Ga#6": "-0.06 0.03 -0.05"}, "changes_of_bonds_with_those_moves": {"N#1–N#2": 0.28}, "isotopes_in_r²SCAN": [{"change": "¹⁵N in place of ¹⁴N at N#1", "wavenumber_cm⁻¹": 931, "shift_cm⁻¹": -1.3}, {"change": "¹⁵N in place of ¹⁴N at N#2", "wavenumber_cm⁻¹": 906, "shift_cm⁻¹": -27.1}], "by_method_cm⁻¹": {"r²SCAN": 933, "HSE06": 941, "PBEsol": 908, "RPBE": 911}, "methods'_range_as_%_of_their_mean": 3.5}, {"r²SCAN_wavenumber_cm⁻¹": 858, "degeneracy": 1, "lies": "16% above the host's phonon bands", "shares_of_its_kinetic_energy": {"N#1": 0.87, "Ga#3": 0.04, "Ga#4": 0.04}, "moves_for_a_longest_of_1": {"N#1": "0.50 0.86 0.00", "Ga#3": "-0.07 -0.07 0.00", "Ga#4": "-0.02 -0.09 0.00"}, "changes_of_bonds_with_those_moves": {"N#1–Ga#3": 1.03, "N#1–Ga#4": -1.03}, "direction_of_N#1's_move": "90° from the c axis", "isotopes_in_r²SCAN": [{"change": "¹⁵N in place of ¹⁴N at N#1", "wavenumber_cm⁻¹": 833, "shift_cm⁻¹": -25.1}], "by_method_cm⁻¹": {"r²SCAN": 858, "HSE06": 864, "PBEsol": 831, "RPBE": 835}, "methods'_range_as_%_of_their_mean": 3.9}, {"r²SCAN_wavenumber_cm⁻¹": 483, "degeneracy": 1, "lies": "in the gap between the host's phonon bands, from 342 to 538 cm⁻¹", "shares_of_its_kinetic_energy": {"N#1": 0.32, "N#2": 0.26, "Ge#5": 0.08, "Ga#6": 0.06, "Ga#3": 0.05, "Ga#4": 0.05}, "moves_for_a_longest_of_1": {"N#1": "0.78 -0.46 -0.42", "N#2": "0.66 -0.38 -0.49", "Ga#3": "-0.16 -0.08 0.06", "Ga#4": "-0.01 0.17 0.06", "Ge#5": "-0.01 0.01 0.22", "Ga#6": "-0.15 0.09 -0.10"}, "changes_of_bonds_with_those_moves": {"N#1–Ga#3": 0.53, "N#1–Ga#4": 0.53}, "direction_of_N#1's_move": "65° from the c axis", "isotopes_in_r²SCAN": [{"change": "¹⁵N in place of ¹⁴N at N#1", "wavenumber_cm⁻¹": 477, "shift_cm⁻¹": -5.4}, {"change": "¹⁵N in place of ¹⁴N at N#2", "wavenumber_cm⁻¹": 478, "shift_cm⁻¹": -4.4}]}, {"r²SCAN_wavenumber_cm⁻¹": 372, "degeneracy": 1, "lies": "in the gap between the host's phonon bands, from 342 to 538 cm⁻¹", "shares_of_its_kinetic_energy": {"N#1": 0.3, "Ga#3": 0.14, "Ga#4": 0.14, "Ge#5": 0.14, "Ga#6": 0.04}, "moves_for_a_longest_of_1": {"N#1": "0.45 -0.26 0.86", "N#2": "-0.06 0.06 -0.01", "Ga#3": "-0.25 -0.17 -0.07", "Ga#4": "0.02 0.30 -0.06", "Ge#5": "0.03 -0.02 -0.29", "Ga#6": "0.14 -0.10 0.02"}, "changes_of_bonds_with_those_moves": {"N#1–N#2": 0.21, "N#1–Ga#3": 0.4, "N#1–Ga#4": 0.4}, "direction_of_N#1's_move": "31° from the c axis", "isotopes_in_r²SCAN": [{"change": "¹⁵N in place of ¹⁴N at N#1", "wavenumber_cm⁻¹": 368, "shift_cm⁻¹": -3.3}]}], "light_atoms_in_r²SCAN": [{"atom": "N#1", "neighbours_Å": {"N#2": 1.432, "Ga#3": 1.846, "Ga#4": 1.848}, "principal_axes": [{"axis": "0.76 -0.18 -0.62", "force_constant_eV/Å²": 34.3, "own_wavenumber_cm⁻¹": 816, "quartiles_cm⁻¹": [480, 710, 1110]}, {"axis": "-0.34 -0.93 -0.14", "force_constant_eV/Å²": 34.0, "own_wavenumber_cm⁻¹": 813, "quartiles_cm⁻¹": [860, 860, 860]}, {"axis": "0.55 -0.32 0.77", "force_constant_eV/Å²": 6.22, "own_wavenumber_cm⁻¹": 348, "quartiles_cm⁻¹": [300, 310, 370]}]}], "bonds_by_method_Å": {"N#1–N#2": {"r²SCAN": 1.432, "HSE06": 1.422, "PBEsol": 1.421, "RPBE": 1.431}}, "host_crystal": {"primitive_cell_Å": ["3.1839 0.0000 0.0000", "-1.5920 2.7574 0.0000", "0.0000 0.0000 5.1846"], "supercell_matrices": {"72 sites": [[-2, 1, 1], [2, -1, 1], [3, 3, 1]]}}, "run_times": ["r²SCAN relaxation, force constants and local modes, in VASP, in the small cell (73 atoms): 3,711 s on 16 vCPUs (AMD EPYC).", "HSE06 relaxation and displacements, in VASP, in the small cell (73 atoms): 2,989 s on 32 vCPUs (AMD EPYC).", "PBEsol relaxation and displacements, in VASP, in the small cell (73 atoms): 503 s on 16 vCPUs (Intel Xeon).", "RPBE relaxation and displacements, in VASP, in the small cell (73 atoms): 759 s on 16 vCPUs (AMD EPYC).", "r²SCAN single point at another spin, in VASP, in the small cell (73 atoms): 174 s on 16 vCPUs (Intel Xeon)."]}